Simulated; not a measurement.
{"series": "Adsorption of the compounds MF6 on Ru(0001), with a quarter layer of O in hcp hollows (2×2)", "what_changes": "the central atom M", "about": "These values are gathered from the members' own records, and the series may have further members that aren't given here. A pair of members is compared in the methods that have both. The methods disagree on it if two put it in opposite orders, each by more than any stated margin, and it's otherwise too close to tell if one is within that margin. Signs are counted likewise. A percentage is null where the mean size is within the margin. Agreement between methods doesn't show that they're right.", "quantities": [{"quantity": "adsorption energy, in eV", "methods_and_checks": ["Plane-wave PAW DFT, with one adsorbate in a periodic slab's cell. A learned potential proposed the poses, r²SCAN+rVV10 relaxed the best, and the other functionals took its lowest structure, which they relaxed again on metals and left as it was elsewhere, so another form may be lower in them. Each value is for the lowest structure found in which the adsorbate stays whole, counted from the clean slab and the free adsorbate, and is negative for binding. A member that reacted in every start, or in effect in its lowest structure, is missing. Reactions weren't searched for and no barrier was calculated, so a member with no remark on a lower product may be only metastable too. Members can also differ in their cell, as each one's coverage shows, and unlike surfaces in their slab's thickness and in how fully they're ended."], "members": [{"member": "SF6", "note": "1.0 per nm²; F partly bonded to the surface's Ru at 2.65 Å; the search also met a lower product of a reaction, at -2.05 eV in r²SCAN+rVV10; its class is unchecked against measurements", "r²SCAN+rVV10": -0.39, "rev-vdW-DF2": -0.25}, {"member": "MoF6", "note": "1.0 per nm²; F bonded to the surface's Ru at 2.12 Å; its class is unchecked against measurements", "r²SCAN+rVV10": -1.43, "rev-vdW-DF2": -0.92, "vdW-DF2": -1.17}, {"member": "WF6", "note": "1.0 per nm²; W bonded to the surface's O at 1.79 Å, with 2 W–F bonds much stretched, with 2 Ru–O bonds of the slab opened; its class is unchecked against measurements; its own record has a doubt", "r²SCAN+rVV10": -0.93, "rev-vdW-DF2": -0.52, "vdW-DF2": -0.57}], "agreement": {"margin": 0.05, "all methods": {"on_each_member's_sign": {"agree": 3, "disagree": 0}, "on_each_pair's_order": {"agree": 3, "disagree": 0}}, "rev-vdW-DF2 against r²SCAN+rVV10": {"on_each_member's_sign": {"agree": 3, "disagree": 0}, "on_each_pair's_order": {"agree": 3, "disagree": 0}, "mean_difference": 0.353, "mean_absolute_difference_as_percent_of_the_mean_size": 38.5, "mean_absolute_difference_in_changes_between_members_as_percent_of_their_mean_size": 35.6}, "vdW-DF2 against r²SCAN+rVV10": {"on_each_member's_sign": {"agree": 2, "disagree": 0}, "on_each_pair's_order": {"agree": 1, "disagree": 0}, "mean_difference": 0.31, "mean_absolute_difference_as_percent_of_the_mean_size": 26.3, "mean_absolute_difference_in_changes_between_members_as_percent_of_their_mean_size": 20.0}}}]}